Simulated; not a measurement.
{"material": "P6₃mc CuI(11-20) on P4₂/nmc ZrO₂(001)", "family": "junctions of semiconductors and insulators", "design": {"substrate": "ZrO2 P4_2/nmc", "film": "CuI P6_3mc", "fit": 1}, "method": "One abrupt interface between two stoichiometric slabs in vacuum, at 0 K, with the film strained to the substrate. Each crystal was relaxed beforehand in r²SCAN+rVV10 in VASP. The learned potential PET-MAD ranked its faces and endings, and with D3 chose the arrangement, and but for a ferromagnet set the film's thinning and inner displacements and each slab's far face, which DFT holds as they are. r²SCAN+rVV10 in our DFT code (PAW, 480 eV, dipole correction) relaxed up to 6 Å on each side of the interface, and the same atoms of each slab alone, for up to three pairs of endings. The values are those of the pair with the highest work of separation less what its two cuts cost in the potential. Band edges are those of the unstrained bulk crystals in HSE06, plus any spin–orbit shift from r²SCAN in VASP, lined up by the atoms' potentials in each slab's middle, and followed to the interface along any field there.", "check_against_measurements": {"summary": "The valence offsets were compared with published measurements on 103 pairs, whatever face was measured, and the conduction offsets on 40, many of them derived from measured gaps. They were 0.91 and 0.93 eV off (root mean square). Half of the valence offsets were within 0.38 eV, but 19 missed by over 1 eV, and the worst by 3.9 eV. Sorted afterwards, those with a face that is said to be made neutral by a partly filled plane, or with a warning of a field, did no better than predicting no change, and those with a gap of over 6 eV were about 1.2 eV off. The work and the dipole are unchecked. About a fifth of the library was added after this comparison: most of its magnets, ordered alloys and semimetals, every crystal of over 24 atoms, and those with Pr, Nd or a noble gas.", "properties": {"valence offset": {"bar": "missed, with a mean error in a change of 0.92 eV, against a bar of 0.35 and 1.76 for predicting no change", "least_change_taken_as_resolved": "0.95 eV"}, "conduction offset": {"bar": "missed, with a mean error in a change of 0.70 eV, against a bar of 0.35 and 1.42 for predicting no change", "least_change_taken_as_resolved": "0.95 eV"}}}, "warnings": ["Nothing tests whether the two crystals would react, or whether this interface could be grown. Other faces, endings or oxygen contents can give very different values."], "substrate": {"formula": "ZrO2", "space_group": "P4_2/nmc", "lattice_lengths_A": [3.596, 3.596, 5.201], "face": "(001)", "cells_in_the_ending": 1, "outer_planes_before_relaxing": "O, Zr at 1.0 Å, O at 2.1 Å, O at 2.6 Å", "hse06_gap_eV": 5.69, "spin_orbit_coupling_included": true, "bare_ionisation_energy_eV": 8.89, "bare_electron_affinity_eV": 3.2}, "film": {"formula": "CuI", "space_group": "P6_3mc", "lattice_lengths_A": [4.216, 4.216, 6.964], "face": "(11-20)", "cells_in_the_ending": 1, "outer_planes_before_relaxing": "Cu₂I₂, Cu₂I₂ at 2.1 Å", "hse06_gap_eV": 2.59, "spin_orbit_coupling_included": true, "bare_ionisation_energy_eV": 5.43, "bare_electron_affinity_eV": 2.83}, "fit": "1 cell of CuI(11-20) on 4 of ZrO₂(001), with [0001] along [100], in 51.7 Å² and 120 atoms; the film is strained by +3.3% and −1.5% in the plane and −0.5% along its normal", "values": {"valence_offset_eV": 3.51, "conduction_offset_eV": 0.41, "work_of_separation_J_per_m2": 0.31, "shortest_distance_across_A": 1.96, "interface_dipole_eV": 0.05, "alignment": "staggered (type II), with the lower conduction edge in ZrO₂ and the higher valence edge in CuI"}, "standard_errors": {}, "definitions": {"valence_offset_eV": "The film's valence edge less the substrate's.", "conduction_offset_eV": "The film's conduction edge less the substrate's.", "work_of_separation_J_per_m2": "The energy to part the interface into two relaxed slabs, with the film still strained.", "shortest_distance_across_A": "The shortest distance between an atom of the substrate and one of the film.", "interface_dipole_eV": "How far joining raises the film's levels against the substrate's, from where a common vacuum level puts them."}, "search": ["the learned potential PET-MAD, with D3's dispersion, relaxed 32 placings, and has a work of separation of 0.37 J/m² for this one", "ZrO₂ ends, before relaxing and in one cell of its face, in O, Zr at 1.0 Å, O at 2.1 Å, O at 2.6 Å", "CuI ends, before relaxing and in one cell of its face, in Cu₂I₂, Cu₂I₂ at 2.1 Å"], "other_endings": [], "bonding": "shortest distance across 1.96 Å (Cu–O, the film's atom first); contacts within 1.17 times their covalent radii and 0.7 Å of both atoms' shortest: Cu–O 3.9 per nm² at 1.96–1.97 Å, I–Zr 3.9 per nm² at 3.15–3.18 Å", "structure": {"cell_A": [[7.192, 0.0, 0.0], [0.0, 7.192, 0.0], [0.0, 0.0, 50.4]], "symbols": "O Zr O O Zr O O Zr O O Zr O O Zr O O Zr O O Zr O O Zr O O Zr O O Zr O O Zr O O Zr O O Zr O O Zr O O Zr O O Zr O O Zr O O Zr O O Zr O O Zr O O Zr O O Zr O O Zr O O Zr O O Zr O O Zr O O Zr O O Zr O Cu Cu I I Cu Cu I I Cu Cu I I Cu Cu I I Cu Cu I I Cu Cu I I Cu Cu I I Cu Cu I I Cu Cu I I", "substrate_atoms": 84, "positions_from_the_learned_potential_A": [[1.78, 0.01, 7.01], [1.78, 1.8, 7.96], [7.18, 1.81, 8.9], [1.78, 0.01, 9.63], [7.17, 0.0, 10.6], [7.19, 1.8, 11.61], [1.8, 0.0, 12.21], [1.8, 1.8, 13.22], [0.0, 1.8, 14.26], [1.8, 0.0, 14.78], [0.0, 0.0, 15.82], [0.0, 1.8, 16.86], [1.8, 0.0, 17.38], [1.8, 1.8, 18.42], [7.19, 1.8, 19.47], [1.79, 0.02, 20.06], [0.01, 0.02, 21.05], [6.94, 1.8, 22.07], [1.6, 0.1, 22.82], [1.51, 1.81, 23.83], [6.81, 1.9, 24.73], [1.78, 3.6, 7.01], [1.78, 5.4, 7.96], [7.18, 5.4, 8.9], [1.78, 3.6, 9.63], [7.17, 3.6, 10.6], [7.19, 5.4, 11.61], [1.8, 3.6, 12.21], [1.8, 5.39, 13.22], [0.0, 5.39, 14.26], [1.8, 3.6, 14.78], [0.0, 3.6, 15.82], [0.0, 5.39, 16.86], [1.8, 3.6, 17.38], [1.8, 5.39, 18.42], [0.01, 5.4, 19.46], [1.78, 3.59, 20.03], [0.0, 3.58, 21.04], [7.11, 5.4, 22.03], [1.61, 3.49, 22.74], [1.73, 5.37, 23.56], [0.05, 5.25, 24.63], [5.38, 0.01, 7.01], [5.38, 1.8, 7.96], [3.58, 1.81, 8.9], [5.38, 0.01, 9.63], [3.58, 0.0, 10.6], [3.59, 1.8, 11.61], [5.39, 0.0, 12.21], [5.39, 1.8, 13.22], [3.6, 1.8, 14.26], [5.39, 0.0, 14.78], [3.6, 0.0, 15.82], [3.6, 1.8, 16.86], [5.39, 0.0, 17.38], [5.39, 1.8, 18.42], [3.6, 1.8, 19.43], [5.39, 7.18, 20.06], [3.6, 7.17, 21.02], [3.62, 1.79, 21.95], [5.18, 7.1, 22.85], [5.1, 1.82, 23.58], [3.39, 1.95, 24.56], [5.38, 3.6, 7.01], [5.38, 5.4, 7.96], [3.58, 5.4, 8.9], [5.38, 3.6, 9.63], [3.58, 3.6, 10.6], [3.59, 5.4, 11.61], [5.39, 3.6, 12.21], [5.39, 5.39, 13.22], [3.6, 5.39, 14.26], [5.39, 3.6, 14.78], [3.6, 3.6, 15.82], [3.6, 5.39, 16.86], [5.39, 3.6, 17.38], [5.39, 5.39, 18.42], [3.6, 5.4, 19.45], [5.39, 3.61, 20.04], [3.59, 3.61, 21.01], [3.27, 5.4, 21.98], [5.19, 3.7, 22.76], [5.41, 5.38, 23.83], [3.43, 5.3, 24.66], [6.62, 0.41, 42.12], [3.02, 6.55, 42.16], [1.57, 1.05, 43.39], [5.18, 5.92, 43.39], [6.47, 5.05, 41.38], [2.87, 1.91, 41.39], [1.78, 4.5, 41.23], [5.37, 2.47, 41.23], [6.49, 1.08, 39.41], [2.89, 5.88, 39.38], [1.89, 1.06, 39.13], [5.49, 5.9, 39.12], [6.57, 4.67, 37.11], [2.98, 2.27, 37.11], [1.99, 4.69, 37.11], [5.59, 2.27, 37.11], [6.57, 1.08, 35.02], [2.98, 5.87, 35.01], [1.99, 1.09, 35.01], [5.59, 5.86, 35.02], [6.57, 4.67, 32.92], [2.98, 2.27, 32.92], [1.99, 4.69, 32.92], [5.59, 2.27, 32.92], [6.57, 1.12, 30.77], [2.96, 5.83, 30.76], [1.98, 1.06, 30.86], [5.56, 5.9, 30.88], [6.63, 4.76, 28.77], [2.99, 2.2, 28.72], [1.99, 4.59, 28.68], [5.56, 2.39, 28.74], [6.4, 1.34, 26.55], [2.9, 5.68, 26.51], [1.78, 0.8, 26.95], [5.43, 6.16, 26.99]], "relaxed_positions_A": [[1.78, 0.01, 7.01], [1.78, 1.8, 7.96], [7.18, 1.81, 8.9], [1.78, 0.01, 9.63], [7.17, 0.0, 10.6], [7.19, 1.8, 11.61], [1.8, 0.0, 12.21], [1.8, 1.8, 13.22], [0.0, 1.8, 14.26], [1.8, 0.0, 14.78], [0.0, 0.0, 15.82], [0.0, 1.8, 16.86], [1.8, 0.0, 17.38], [1.8, 1.8, 18.42], [7.18, 1.8, 19.46], [1.79, 0.03, 20.05], [0.0, 0.02, 21.05], [6.98, 1.8, 22.05], [1.7, 0.12, 22.84], [1.6, 1.83, 23.87], [6.89, 1.96, 24.71], [1.78, 3.6, 7.01], [1.78, 5.4, 7.96], [7.18, 5.4, 8.9], [1.78, 3.6, 9.63], [7.17, 3.6, 10.6], [7.19, 5.4, 11.61], [1.8, 3.6, 12.21], [1.8, 5.39, 13.22], [0.0, 5.39, 14.26], [1.8, 3.6, 14.78], [0.0, 3.6, 15.82], [0.0, 5.39, 16.86], [1.8, 3.6, 17.38], [1.8, 5.39, 18.42], [0.01, 5.39, 19.43], [1.79, 3.58, 20.03], [-0.0, 3.59, 21.05], [7.26, 5.41, 21.99], [1.7, 3.48, 22.72], [1.74, 5.37, 23.56], [0.06, 5.19, 24.6], [5.38, 0.01, 7.01], [5.38, 1.8, 7.96], [3.58, 1.81, 8.9], [5.38, 0.01, 9.63], [3.58, 0.0, 10.6], [3.59, 1.8, 11.61], [5.39, 0.0, 12.21], [5.39, 1.8, 13.22], [3.6, 1.8, 14.26], [5.39, 0.0, 14.78], [3.6, 0.0, 15.82], [3.6, 1.8, 16.86], [5.39, 0.0, 17.38], [5.39, 1.8, 18.42], [3.6, 1.79, 19.41], [5.4, 7.16, 20.05], [3.6, 7.18, 21.02], [3.73, 1.79, 21.93], [5.28, 7.08, 22.86], [5.19, 1.82, 23.57], [3.49, 2.01, 24.55], [5.38, 3.6, 7.01], [5.38, 5.4, 7.96], [3.58, 5.4, 8.9], [5.38, 3.6, 9.63], [3.58, 3.6, 10.6], [3.59, 5.4, 11.61], [5.39, 3.6, 12.21], [5.39, 5.39, 13.22], [3.6, 5.39, 14.26], [5.39, 3.6, 14.78], [3.6, 3.6, 15.82], [3.6, 5.39, 16.86], [5.39, 3.6, 17.38], [5.39, 5.39, 18.42], [3.59, 5.4, 19.44], [5.39, 3.62, 20.03], [3.59, 3.61, 21.03], [3.33, 5.4, 21.99], [5.29, 3.72, 22.74], [5.39, 5.37, 23.88], [3.44, 5.23, 24.65], [6.58, 0.41, 42.08], [2.99, 6.55, 42.12], [1.53, 1.05, 43.35], [5.14, 5.92, 43.35], [6.43, 5.05, 41.35], [2.83, 1.91, 41.36], [1.74, 4.5, 41.2], [5.33, 2.47, 41.2], [6.45, 1.08, 39.37], [2.85, 5.88, 39.35], [1.85, 1.06, 39.1], [5.45, 5.9, 39.09], [6.54, 4.67, 37.08], [2.94, 2.27, 37.08], [1.95, 4.68, 37.08], [5.55, 2.27, 37.08], [6.54, 1.08, 34.98], [2.94, 5.87, 34.98], [1.95, 1.09, 34.98], [5.55, 5.86, 34.98], [6.54, 4.67, 32.88], [2.94, 2.27, 32.88], [1.95, 4.68, 32.88], [5.55, 2.27, 32.88], [6.52, 1.14, 30.73], [2.92, 5.81, 30.73], [1.93, 1.04, 30.83], [5.53, 5.92, 30.85], [6.59, 4.75, 28.8], [2.97, 2.19, 28.75], [1.96, 4.57, 28.64], [5.54, 2.39, 28.67], [6.43, 1.3, 26.49], [2.88, 5.66, 26.49], [1.81, 0.81, 26.88], [5.44, 6.15, 26.94]], "largest_force_eV_per_A": 0.067}, "run_times": ["structure search with the learned potential PET-MAD and D3 (120 atoms): 237 s on 16 vCPUs (AMD EPYC).", "r²SCAN+rVV10 potentials and edges of a bulk crystal in our DFT code, 2 runs (4 to 6 atoms): 4 to 6 s each on 16 vCPUs (AMD EPYC).", "HSE06 band edges of a bulk crystal in our DFT code, 2 runs (4 to 6 atoms): 6 to 8 s each on 16 vCPUs (AMD EPYC).", "r²SCAN+rVV10 relaxation of a slab in our DFT code, 3 runs (36 to 120 atoms): 41 to 364 s each on 16 vCPUs (AMD EPYC, Intel Xeon).", "r²SCAN+rVV10 single point of a slab in our DFT code, 3 runs (36 to 120 atoms): 33 to 253 s each on 16 vCPUs (AMD EPYC)."]}